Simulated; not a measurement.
{"material": "P4₂/nmc HfO₂(100) on F-43m BP(110)", "family": "junctions of semiconductors and insulators", "design": {"substrate": "BP", "film": "HfO2 P4_2/nmc", "fit": 1}, "method": "One abrupt interface between two stoichiometric slabs in vacuum, at 0 K, with the film strained to the substrate. Indices are on the axes of each space group's standard setting. Each crystal was relaxed beforehand in r²SCAN+rVV10 in VASP. The learned potential PET-MAD ranked its faces and endings, and with D3 chose the arrangement, and but for magnetic metals and some other magnets set the film's thinning and inner displacements and each slab's far face, which DFT holds as they are. r²SCAN+rVV10 in our DFT code (PAW, 480 eV, dipole correction) relaxed up to 6 Å on each side of the interface, and the same atoms of each slab alone, for up to three pairs of endings. The values are those of the pair with the highest work of separation less the cost of its two cuts, which is the potential's less what the bare slabs gain in DFT. Band edges are those of the unstrained bulk crystals in HSE06, plus any spin–orbit shift from r²SCAN in VASP, lined up by the atoms' potentials in each slab's middle, and followed to the interface along any field there.", "check_against_measurements": {"summary": "The valence offsets were compared with published measurements on 103 pairs, whatever face was measured, and the conduction offsets on 40, many of them derived from measured gaps. They were 0.91 and 0.93 eV off (root mean square). Half of the valence offsets were within 0.38 eV, but 19 missed by over 1 eV, and the worst by 3.9 eV. Sorted afterwards, those with a face that is said to be made neutral by a partly filled plane, or with a warning of a field, did no better than predicting no change, and those with a gap of over 6 eV were about 1.2 eV off. The work and the dipole are unchecked. About a fifth of the library was added after this comparison: most of its magnets, ordered alloys and semimetals, every crystal of over 24 atoms, and those with Pr, Nd or a noble gas.", "properties": {"valence offset": {"bar": "missed, with a mean error in a change of 0.92 eV, against a bar of 0.35 and 1.76 for predicting no change", "least_change_taken_as_resolved": "0.95 eV"}, "conduction offset": {"bar": "missed, with a mean error in a change of 0.70 eV, against a bar of 0.35 and 1.42 for predicting no change", "least_change_taken_as_resolved": "0.95 eV"}}}, "known_limit": "Our DFT code often warns that a k-mesh, which is shifted off Γ, lacks the crystal's symmetry. For 107 bulk crystals with that warning, the HSE06 gaps were within 0.1 eV of VASP's. Its effect on the slabs is untested.", "warnings": ["Nothing tests how far the two crystals would react in time, or whether this interface could be grown. Other faces, endings or oxygen contents can give very different values."], "caution": "Some of these results are doubtful; see the notes after them.", "substrate": {"formula": "BP", "space_group": "F-43m", "lattice_lengths_A": [4.527, 4.527, 4.527], "face": "(110)", "cells_in_the_ending": 1, "outer_planes_before_relaxing": "BP, BP at 1.6 Å", "on_the_relaxed_bare_face": "each element's outermost atom lies at a depth of 0.0 Å for P and 0.5 Å for B", "hse06_gap_eV": 1.95, "r2scan_rvv10_gap_without_spin_orbit_coupling_eV": 1.38, "spin_orbit_coupling_included": false, "bare_ionisation_energy_eV": 6.09, "bare_electron_affinity_eV": 4.14}, "film": {"formula": "HfO2", "space_group": "P4_2/nmc", "lattice_lengths_A": [3.564, 3.564, 5.152], "face": "(100)", "cells_in_the_ending": 1, "outer_planes_before_relaxing": "HfO₂, HfO₂ at 1.8 Å", "on_the_relaxed_bare_face": "each element's outermost atom lies at a depth of 0.0 Å for O and 0.3 Å for Hf", "note": "The lattice lengths are the unstrained crystal's, and the bare levels the strained film's.", "hse06_gap_eV": 6.3, "r2scan_rvv10_gap_without_spin_orbit_coupling_eV": 5.16, "spin_orbit_coupling_included": true, "bare_ionisation_energy_eV": 7.02, "bare_electron_affinity_eV": 0.72}, "fit": "3 cells of HfO₂(100) on 4 of BP(110), with [011] along [1-10], in 58.0 Å² and 211 atoms; the film is strained by +3.7% and +1.5% in the plane and −2.1% along its normal", "values": {"valence_offset_eV": -2.58, "conduction_offset_eV": 1.77, "work_of_separation_J_per_m2": 1.42, "shortest_distance_across_A": 1.39, "interface_dipole_eV": -1.65, "alignment": "straddling (type I), with the lower conduction edge in BP and the higher valence edge in BP"}, "standard_errors": {}, "definitions": {"valence_offset_eV": "The film's valence edge less the substrate's.", "conduction_offset_eV": "The film's conduction edge less the substrate's.", "work_of_separation_J_per_m2": "The energy to part the interface into two relaxed slabs, with the film still strained.", "shortest_distance_across_A": "The shortest distance between an atom of the substrate and one of the film.", "interface_dipole_eV": "How far joining raises the film's levels against the substrate's, from where a common vacuum level puts them."}, "search": ["the learned potential PET-MAD, with D3's dispersion, relaxed 32 placings, and has a work of separation of 1.40 J/m² for this one", "BP ends, before relaxing and in one cell of its face, in BP, BP at 1.6 Å", "HfO₂ ends, before relaxing and in one cell of its face, in HfO₂, HfO₂ at 1.8 Å"], "other_endings": [], "bonding": "shortest distance across 1.39 Å (O–B, the film's atom first); contacts within 1.17 times their covalent radii and 0.7 Å of both atoms' shortest: O–B 1.7 per nm² at 1.39 Å, Hf–P 6.9 per nm² at 2.87–3.20 Å", "structure": {"cell_A": [[6.402, 0.0, 0.0], [0.0, 9.054, 0.0], [0.0, 0.0, 56.0]], "symbols": "B P B P B P B P B P B P B P B P B P B P B P B P B P B P B P B P B P B P B P B P B P B P B P B P B P B P B P B P B P B P B P B P B P B P B P B P B P B P B P B P B P B P B P B P B P B P B P B P B P B P B P B P B P B P B P B P Hf O O Hf O O Hf O O Hf O O Hf O O Hf O O Hf O O Hf O O Hf O O Hf O O Hf O O Hf O O Hf O O Hf O O Hf O O Hf O O Hf O O Hf O O Hf O O Hf O O Hf O O Hf O O Hf O O Hf O O Hf O O Hf O O Hf O O Hf O O Hf O O Hf O O Hf O O Hf O O Hf O O", "substrate_atoms": 112, "positions_from_the_learned_potential_A": [[1.6, 2.03, 7.91], [0.0, 1.09, 7.44], [0.0, 0.0, 9.16], [1.6, 3.43, 9.18], [1.6, 2.26, 10.79], [0.0, 1.13, 10.78], [0.0, 0.0, 12.38], [1.6, 3.4, 12.38], [1.6, 2.26, 13.98], [0.0, 1.13, 13.98], [0.0, 0.0, 15.58], [1.6, 3.4, 15.58], [1.6, 2.26, 17.18], [0.0, 1.13, 17.18], [0.0, 0.0, 18.78], [1.6, 3.4, 18.78], [1.6, 2.26, 20.39], [0.0, 1.13, 20.39], [0.0, 0.0, 21.99], [1.6, 3.4, 21.99], [1.6, 2.27, 23.58], [6.4, 1.14, 23.58], [6.4, 0.0, 25.17], [1.6, 3.39, 25.19], [1.62, 2.27, 26.81], [6.39, 1.19, 26.78], [6.37, 8.84, 28.04], [1.66, 3.39, 28.45], [1.6, 6.56, 7.91], [0.0, 5.61, 7.44], [0.0, 4.53, 9.16], [1.6, 7.95, 9.18], [1.6, 6.79, 10.79], [0.0, 5.66, 10.78], [0.0, 4.53, 12.38], [1.6, 7.92, 12.38], [1.6, 6.79, 13.98], [0.0, 5.66, 13.98], [0.0, 4.53, 15.58], [1.6, 7.92, 15.58], [1.6, 6.79, 17.18], [0.0, 5.66, 17.18], [0.0, 4.53, 18.78], [1.6, 7.92, 18.78], [1.6, 6.79, 20.39], [0.0, 5.66, 20.39], [0.0, 4.53, 21.99], [1.6, 7.92, 21.99], [1.6, 6.79, 23.59], [0.0, 5.66, 23.59], [6.4, 4.53, 25.19], [1.59, 7.91, 25.2], [1.57, 6.76, 26.82], [6.38, 5.63, 26.81], [6.39, 4.51, 28.48], [1.59, 7.96, 28.49], [4.8, 2.03, 7.91], [3.2, 1.09, 7.44], [3.2, 0.0, 9.16], [4.8, 3.43, 9.18], [4.8, 2.26, 10.79], [3.2, 1.13, 10.78], [3.2, 0.0, 12.38], [4.8, 3.4, 12.38], [4.8, 2.26, 13.98], [3.2, 1.13, 13.98], [3.2, 0.0, 15.58], [4.8, 3.4, 15.58], [4.8, 2.26, 17.18], [3.2, 1.13, 17.18], [3.2, 0.0, 18.78], [4.8, 3.4, 18.78], [4.8, 2.26, 20.39], [3.2, 1.13, 20.39], [3.2, 0.0, 21.99], [4.8, 3.4, 21.99], [4.8, 2.27, 23.59], [3.2, 1.13, 23.58], [3.2, 9.04, 25.17], [4.8, 3.4, 25.19], [4.79, 2.28, 26.81], [3.21, 1.16, 26.76], [3.22, 8.86, 28.06], [4.77, 3.31, 28.51], [4.8, 6.56, 7.91], [3.2, 5.61, 7.44], [3.2, 4.53, 9.16], [4.8, 7.95, 9.18], [4.8, 6.79, 10.79], [3.2, 5.66, 10.78], [3.2, 4.53, 12.38], [4.8, 7.92, 12.38], [4.8, 6.79, 13.98], [3.2, 5.66, 13.98], [3.2, 4.53, 15.58], [4.8, 7.92, 15.58], [4.8, 6.79, 17.18], [3.2, 5.66, 17.18], [3.2, 4.53, 18.78], [4.8, 7.92, 18.78], [4.8, 6.79, 20.39], [3.2, 5.66, 20.39], [3.2, 4.53, 21.99], [4.8, 7.92, 21.99], [4.81, 6.79, 23.58], [3.2, 5.66, 23.58], [3.19, 4.53, 25.17], [4.81, 7.92, 25.17], [4.81, 6.79, 26.76], [3.21, 5.71, 26.77], [3.24, 4.32, 28.05], [4.79, 7.86, 28.48], [5.18, 6.25, 48.25], [5.35, 8.39, 48.56], [0.94, 7.01, 48.52], [4.17, 0.18, 47.03], [4.05, 7.05, 46.78], [6.24, 5.52, 46.74], [5.5, 5.99, 44.86], [5.86, 8.01, 44.84], [1.6, 6.56, 45.02], [4.54, 8.96, 43.22], [4.27, 6.89, 43.22], [0.02, 5.38, 43.22], [5.56, 5.97, 41.48], [5.83, 8.04, 41.48], [1.55, 6.55, 41.48], [4.54, 8.96, 39.73], [4.27, 6.89, 39.73], [0.02, 5.38, 39.73], [5.56, 5.97, 37.99], [5.83, 8.04, 37.99], [1.55, 6.55, 37.99], [4.54, 8.96, 36.24], [4.27, 6.89, 36.24], [0.02, 5.38, 36.24], [5.59, 5.95, 34.49], [5.85, 7.95, 34.7], [1.52, 6.46, 34.4], [4.34, 0.16, 32.46], [4.3, 7.03, 32.73], [6.13, 5.02, 32.65], [5.58, 6.27, 31.11], [5.64, 8.4, 31.01], [1.22, 6.9, 31.5], [0.91, 0.21, 48.25], [1.08, 2.36, 48.56], [3.07, 0.97, 48.52], [6.3, 3.2, 47.03], [6.18, 1.01, 46.78], [1.98, 8.54, 46.74], [1.23, 9.0, 44.86], [1.59, 1.97, 44.84], [3.73, 0.52, 45.02], [0.27, 2.92, 43.22], [6.4, 0.85, 43.22], [2.15, 8.39, 43.22], [1.29, 8.99, 41.48], [1.56, 2.01, 41.48], [3.68, 0.51, 41.48], [0.27, 2.92, 39.73], [6.4, 0.85, 39.73], [2.15, 8.39, 39.73], [1.29, 8.99, 37.99], [1.56, 2.01, 37.99], [3.68, 0.51, 37.99], [0.27, 2.92, 36.24], [6.4, 0.85, 36.24], [2.15, 8.39, 36.24], [1.15, 8.98, 34.58], [1.54, 2.06, 34.46], [3.96, 0.76, 34.44], [0.25, 2.92, 32.85], [6.36, 0.78, 32.92], [2.29, 8.71, 32.92], [1.18, 0.01, 31.31], [1.07, 2.15, 31.1], [3.19, 0.82, 30.86], [3.05, 3.23, 48.25], [3.22, 5.37, 48.56], [5.2, 3.99, 48.52], [2.03, 6.22, 47.03], [1.91, 4.03, 46.78], [4.11, 2.5, 46.74], [3.36, 2.97, 44.86], [3.72, 4.99, 44.84], [5.86, 3.54, 45.02], [2.4, 5.94, 43.22], [2.13, 3.87, 43.22], [4.28, 2.36, 43.22], [3.42, 2.95, 41.48], [3.7, 5.02, 41.48], [5.82, 3.53, 41.48], [2.4, 5.94, 39.73], [2.13, 3.87, 39.73], [4.28, 2.36, 39.73], [3.42, 2.95, 37.99], [3.7, 5.02, 37.99], [5.82, 3.53, 37.99], [2.4, 5.94, 36.24], [2.13, 3.87, 36.24], [4.28, 2.36, 36.24], [3.51, 2.91, 34.47], [3.71, 5.04, 34.45], [5.71, 3.45, 34.57], [2.56, 5.92, 32.65], [2.14, 3.83, 32.69], [4.42, 2.48, 32.45], [3.03, 2.96, 30.96], [3.72, 5.01, 31.05], [6.35, 5.29, 29.62]], "relaxed_positions_A": [[1.6, 2.03, 7.91], [0.0, 1.09, 7.44], [0.0, 0.0, 9.16], [1.6, 3.43, 9.18], [1.6, 2.26, 10.79], [0.0, 1.13, 10.78], [0.0, 0.0, 12.38], [1.6, 3.4, 12.38], [1.6, 2.26, 13.98], [0.0, 1.13, 13.98], [0.0, 0.0, 15.58], [1.6, 3.4, 15.58], [1.6, 2.26, 17.18], [0.0, 1.13, 17.18], [0.0, 0.0, 18.78], [1.6, 3.4, 18.78], [1.6, 2.26, 20.39], [0.0, 1.13, 20.39], [0.0, 0.0, 21.99], [1.6, 3.4, 21.99], [1.6, 2.27, 23.59], [6.4, 1.14, 23.59], [6.4, 0.0, 25.18], [1.59, 3.4, 25.2], [1.61, 2.27, 26.81], [6.39, 1.19, 26.79], [6.35, 8.83, 28.03], [1.66, 3.38, 28.47], [1.6, 6.56, 7.91], [0.0, 5.61, 7.44], [0.0, 4.53, 9.16], [1.6, 7.95, 9.18], [1.6, 6.79, 10.79], [0.0, 5.66, 10.78], [0.0, 4.53, 12.38], [1.6, 7.92, 12.38], [1.6, 6.79, 13.98], [0.0, 5.66, 13.98], [0.0, 4.53, 15.58], [1.6, 7.92, 15.58], [1.6, 6.79, 17.18], [0.0, 5.66, 17.18], [0.0, 4.53, 18.78], [1.6, 7.92, 18.78], [1.6, 6.79, 20.39], [0.0, 5.66, 20.39], [0.0, 4.53, 21.99], [1.6, 7.92, 21.99], [1.6, 6.79, 23.59], [-0.0, 5.66, 23.59], [6.4, 4.53, 25.19], [1.59, 7.92, 25.21], [1.57, 6.75, 26.82], [6.38, 5.62, 26.82], [6.39, 4.5, 28.49], [1.58, 7.95, 28.5], [4.8, 2.03, 7.91], [3.2, 1.09, 7.44], [3.2, 0.0, 9.16], [4.8, 3.43, 9.18], [4.8, 2.26, 10.79], [3.2, 1.13, 10.78], [3.2, 0.0, 12.38], [4.8, 3.4, 12.38], [4.8, 2.26, 13.98], [3.2, 1.13, 13.98], [3.2, 0.0, 15.58], [4.8, 3.4, 15.58], [4.8, 2.26, 17.18], [3.2, 1.13, 17.18], [3.2, 0.0, 18.78], [4.8, 3.4, 18.78], [4.8, 2.26, 20.39], [3.2, 1.13, 20.39], [3.2, 0.0, 21.99], [4.8, 3.4, 21.99], [4.8, 2.27, 23.59], [3.2, 1.13, 23.59], [3.2, 9.04, 25.18], [4.8, 3.41, 25.2], [4.78, 2.28, 26.8], [3.21, 1.17, 26.76], [3.2, 8.86, 28.05], [4.77, 3.3, 28.53], [4.8, 6.56, 7.91], [3.2, 5.61, 7.44], [3.2, 4.53, 9.16], [4.8, 7.95, 9.18], [4.8, 6.79, 10.79], [3.2, 5.66, 10.78], [3.2, 4.53, 12.38], [4.8, 7.92, 12.38], [4.8, 6.79, 13.98], [3.2, 5.66, 13.98], [3.2, 4.53, 15.58], [4.8, 7.92, 15.58], [4.8, 6.79, 17.18], [3.2, 5.66, 17.18], [3.2, 4.53, 18.78], [4.8, 7.92, 18.78], [4.8, 6.79, 20.39], [3.2, 5.66, 20.39], [3.2, 4.53, 21.99], [4.8, 7.92, 21.99], [4.8, 6.79, 23.58], [3.2, 5.66, 23.58], [3.19, 4.53, 25.17], [4.81, 7.92, 25.18], [4.81, 6.78, 26.75], [3.21, 5.7, 26.78], [3.24, 4.31, 28.05], [4.76, 7.84, 28.46], [5.21, 6.22, 48.24], [5.38, 8.37, 48.55], [0.96, 6.98, 48.52], [4.19, 0.15, 47.02], [4.07, 7.02, 46.77], [6.27, 5.49, 46.73], [5.52, 5.96, 44.85], [5.88, 7.99, 44.83], [1.62, 6.54, 45.01], [4.56, 8.93, 43.21], [4.29, 6.86, 43.21], [0.04, 5.35, 43.21], [5.58, 5.95, 41.47], [5.85, 8.02, 41.47], [1.57, 6.52, 41.47], [4.56, 8.93, 39.72], [4.29, 6.86, 39.72], [0.04, 5.35, 39.72], [5.58, 5.95, 37.98], [5.85, 8.02, 37.98], [1.57, 6.52, 37.98], [4.56, 8.93, 36.23], [4.29, 6.86, 36.23], [0.04, 5.35, 36.23], [5.61, 5.93, 34.48], [5.88, 7.92, 34.7], [1.54, 6.43, 34.39], [4.36, 0.14, 32.45], [4.31, 7.02, 32.73], [6.15, 5.0, 32.64], [5.6, 6.25, 31.11], [5.66, 8.38, 31.0], [1.24, 6.89, 31.52], [0.94, 0.19, 48.24], [1.11, 2.33, 48.55], [3.09, 0.94, 48.52], [6.32, 3.17, 47.02], [6.2, 0.99, 46.77], [2.0, 8.51, 46.73], [1.25, 8.98, 44.85], [1.61, 1.95, 44.83], [3.75, 0.5, 45.01], [0.29, 2.9, 43.21], [6.42, 0.83, 43.21], [2.17, 8.37, 43.21], [1.31, 8.96, 41.47], [1.59, 1.98, 41.47], [3.71, 0.48, 41.47], [0.29, 2.9, 39.72], [6.42, 0.83, 39.72], [2.17, 8.37, 39.72], [1.31, 8.96, 37.98], [1.59, 1.98, 37.98], [3.71, 0.48, 37.98], [0.29, 2.9, 36.23], [6.42, 0.83, 36.23], [2.17, 8.37, 36.23], [1.17, 8.96, 34.58], [1.56, 2.03, 34.46], [4.0, 0.73, 34.43], [0.26, 2.89, 32.85], [6.37, 0.75, 32.93], [2.32, 8.69, 32.93], [1.2, -0.01, 31.32], [1.08, 2.13, 31.11], [3.21, 0.79, 30.84], [3.07, 3.21, 48.24], [3.24, 5.35, 48.55], [5.23, 3.96, 48.52], [2.06, 6.19, 47.02], [1.94, 4.01, 46.77], [4.13, 2.47, 46.73], [3.39, 2.94, 44.85], [3.75, 4.97, 44.83], [5.89, 3.52, 45.01], [2.43, 5.92, 43.21], [2.16, 3.85, 43.21], [4.31, 2.33, 43.21], [3.45, 2.93, 41.47], [3.72, 5.0, 41.47], [5.84, 3.5, 41.47], [2.43, 5.92, 39.72], [2.16, 3.85, 39.72], [4.31, 2.33, 39.72], [3.45, 2.93, 37.98], [3.72, 5.0, 37.98], [5.84, 3.5, 37.98], [2.43, 5.92, 36.23], [2.16, 3.85, 36.23], [4.31, 2.33, 36.23], [3.53, 2.89, 34.46], [3.73, 5.01, 34.44], [5.73, 3.43, 34.56], [2.58, 5.88, 32.65], [2.15, 3.81, 32.7], [4.43, 2.45, 32.45], [3.03, 2.93, 30.96], [3.72, 4.99, 31.05], [6.37, 5.3, 29.62]], "largest_force_eV_per_A": 0.065}, "notes_on_the_results": {"warnings": ["The joined cell has rearranged, moving an atom of O in HfO₂ by 2.3 Å, and another search could end elsewhere."]}, "run_times": ["structure search with the learned potential PET-MAD and D3 (211 atoms): 731 s on 16 vCPUs (AMD EPYC).", "r²SCAN+rVV10 potentials and edges of a bulk crystal in our DFT code, 2 runs (2 to 6 atoms): 4 to 6 s each on 16 vCPUs (AMD EPYC, Intel Xeon).", "HSE06 band edges of a bulk crystal in our DFT code, 2 runs (2 to 6 atoms): 7 s each on 16 vCPUs (AMD EPYC, Intel Xeon).", "r²SCAN+rVV10 relaxation of a slab in our DFT code, 3 runs (99 to 211 atoms): 201 to 1,186 s each on 16 vCPUs (Intel Xeon).", "r²SCAN+rVV10 single point of a slab in our DFT code, 3 runs (99 to 211 atoms): 80 to 311 s each on 16 vCPUs (AMD EPYC, Intel Xeon)."]}